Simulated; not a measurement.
{"formula": "Bi4Nb2O11", "space_group": "P-1", "property": "infrared spectrum", "method": {"name": "r²SCAN, from the harmonic vibrations at Γ and the Born charges", "program": "dft", "known_error": "In our tests of r²SCAN on 200 measured infrared and Raman lines of 41 crystals, half of the frequencies were within 1.6% and nine in ten within 7%, soft ones worst, but no intensity was compared with a measurement."}, "notes": ["By symmetry, the optical modes are 51Ag, seen in Raman spectra alone; and 48Au, seen in infrared spectra alone.", "Only a few kinds of bond are examined in naming a mode's motion, so it may also stretch others.", "The lines are at their harmonic, transverse frequencies. Stability away from Γ wasn't calculated. Intensities are areas, averaged over directions and for a mole of the formula as it's written. A relative one has the largest as 100, and is null where symmetry forbids the line. Only the main shares of the kinetic energy are given.", "The values leave out spin–orbit coupling."], "structure": {"cell": {"a": 6.627, "b": 7.693, "c": 9.901, "alpha": 79.13, "beta": 89.81, "gamma": 89.76}, "sites": [["Bi", "2i", 0.075, 0.0537, 0.3165], ["Bi", "2i", 0.1247, 0.551, 0.3332], ["Bi", "2i", 0.2495, 0.8715, 0.0228], ["Bi", "2i", 0.2659, 0.3763, 0.0211], ["Nb", "2i", 0.4021, 0.1932, 0.6919], ["Nb", "2i", 0.41, 0.6935, 0.6834], ["O", "2i", 0.0415, 0.0907, 0.1041], ["O", "2i", 0.1027, 0.6125, 0.1187], ["O", "2i", 0.1314, 0.6517, 0.6703], ["O", "2i", 0.1333, 0.2612, 0.6492], ["O", "2i", 0.2819, 0.8523, 0.264], ["O", "2i", 0.2804, 0.2736, 0.2618], ["O", "2i", 0.3431, 0.945, 0.7128], ["O", "2i", 0.3902, 0.1754, 0.8935], ["O", "2i", 0.4128, 0.6353, 0.9024], ["O", "2i", 0.4876, 0.4525, 0.6854], ["O", "2i", 0.4923, 0.7819, 0.5001]], "relaxed_in": "r²SCAN", "starting_structure": "a guess, made by putting other elements into another crystal's structure, and relaxing or resizing it with learned potentials"}, "values": {"infrared_active_lines": 48, "strongest_line_cm-1": 131, "its_intensity_km_per_mol": 3074, "total_intensity_km_per_mol": 29361, "highest_polar_longitudinal_frequency_cm-1": 847, "lines": [{"frequency_cm-1": 41, "symmetry": "Ag", "relative_intensity": null, "raman_active": true, "kinetic_energy": "Bi 73%, Nb 20%"}, {"frequency_cm-1": 44, "symmetry": "Ag", "relative_intensity": null, "raman_active": true, "kinetic_energy": "Bi 95%"}, {"frequency_cm-1": 44, "symmetry": "Au", "relative_intensity": 9, "raman_active": false, "kinetic_energy": "Bi 85%"}, {"frequency_cm-1": 47, "symmetry": "Ag", "relative_intensity": null, "raman_active": true, "kinetic_energy": "Bi 91%"}, {"frequency_cm-1": 49, "symmetry": "Au", "relative_intensity": 4, "raman_active": false, "kinetic_energy": "Bi 94%"}, {"frequency_cm-1": 57, "symmetry": "Ag", "relative_intensity": null, "raman_active": true, "kinetic_energy": "Bi 89%"}, {"frequency_cm-1": 63, "symmetry": "Au", "relative_intensity": 3, "raman_active": false, "kinetic_energy": "Bi 86%"}, {"frequency_cm-1": 63, "symmetry": "Ag", "relative_intensity": null, "raman_active": true, "kinetic_energy": "Bi 79%"}, {"frequency_cm-1": 66, "symmetry": "Au", "relative_intensity": 4, "raman_active": false, "kinetic_energy": "Bi 73%, Nb 17%"}, {"frequency_cm-1": 68, "symmetry": "Ag", "relative_intensity": null, "raman_active": true, "kinetic_energy": "Bi 83%"}, {"frequency_cm-1": 71, "symmetry": "Au", "relative_intensity": 12, "raman_active": false, "kinetic_energy": "Bi 88%"}, {"frequency_cm-1": 78, "symmetry": "Ag", "relative_intensity": null, "raman_active": true, "kinetic_energy": "Nb 52%, Bi 32%, O 16%"}, {"frequency_cm-1": 81, "symmetry": "Au", "relative_intensity": 20, "raman_active": false, "kinetic_energy": "Bi 57%, O 24%, Nb 20%"}, {"frequency_cm-1": 85, "symmetry": "Ag", "relative_intensity": null, "raman_active": true, "kinetic_energy": "O 69%, Bi 25%"}, {"frequency_cm-1": 88, "symmetry": "Au", "relative_intensity": 31, "raman_active": false, "kinetic_energy": "Bi 46%, O 40%"}, {"frequency_cm-1": 90, "symmetry": "Ag", "relative_intensity": null, "raman_active": true, "kinetic_energy": "Bi 84%"}, {"frequency_cm-1": 92, "symmetry": "Au", "relative_intensity": 7, "raman_active": false, "kinetic_energy": "Bi 76%, Nb 17%"}, {"frequency_cm-1": 93, "symmetry": "Ag", "relative_intensity": null, "raman_active": true, "kinetic_energy": "Bi 65%, Nb 24%"}, {"frequency_cm-1": 104, "symmetry": "Ag", "relative_intensity": null, "raman_active": true, "kinetic_energy": "Bi 74%, O 20%"}, {"frequency_cm-1": 116, "symmetry": "Ag", "relative_intensity": null, "raman_active": true, "kinetic_energy": "Bi 74%, O 23%"}, {"frequency_cm-1": 118, "symmetry": "Au", "relative_intensity": 7, "raman_active": false, "kinetic_energy": "Bi 53%, O 39%"}, {"frequency_cm-1": 119, "symmetry": "Au", "relative_intensity": 4, "raman_active": false, "kinetic_energy": "Bi 70%, O 24%"}, {"frequency_cm-1": 119, "symmetry": "Ag", "relative_intensity": null, "raman_active": true, "kinetic_energy": "O 58%, Bi 32%"}, {"frequency_cm-1": 127, "symmetry": "Ag", "relative_intensity": null, "raman_active": true, "kinetic_energy": "O 46%, Bi 45%"}, {"frequency_cm-1": 128, "symmetry": "Au", "relative_intensity": 58, "raman_active": false, "kinetic_energy": "Bi 52%, O 33%"}, {"frequency_cm-1": 131, "symmetry": "Au", "relative_intensity": 100, "raman_active": false, "kinetic_energy": "O 62%, Nb 20%, Bi 18%"}, {"frequency_cm-1": 134, "symmetry": "Ag", "relative_intensity": null, "raman_active": true, "kinetic_energy": "Bi 48%, O 31%, Nb 21%"}, {"frequency_cm-1": 138, "symmetry": "Ag", "relative_intensity": null, "raman_active": true, "kinetic_energy": "O 62%, Bi 32%"}, {"frequency_cm-1": 145, "symmetry": "Au", "relative_intensity": 10, "raman_active": false, "kinetic_energy": "Bi 48%, O 47%"}, {"frequency_cm-1": 150, "symmetry": "Ag", "relative_intensity": null, "raman_active": true, "kinetic_energy": "Bi 61%, O 29%"}, {"frequency_cm-1": 153, "symmetry": "Au", "relative_intensity": 36, "raman_active": false, "kinetic_energy": "O 54%, Bi 41%"}, {"frequency_cm-1": 164, "symmetry": "Au", "relative_intensity": 19, "raman_active": false, "kinetic_energy": "O 77%"}, {"frequency_cm-1": 165, "symmetry": "Ag", "relative_intensity": null, "raman_active": true, "kinetic_energy": "O 53%, Bi 25%, Nb 22%"}, {"frequency_cm-1": 173, "symmetry": "Ag", "relative_intensity": null, "raman_active": true, "kinetic_energy": "O 78%"}, {"frequency_cm-1": 178, "symmetry": "Au", "relative_intensity": 16, "raman_active": false, "kinetic_energy": "O 67%, Nb 24%"}, {"frequency_cm-1": 179, "symmetry": "Au", "relative_intensity": 3, "raman_active": false, "kinetic_energy": "O 71%, Nb 19%"}, {"frequency_cm-1": 185, "symmetry": "Ag", "relative_intensity": null, "raman_active": true, "kinetic_energy": "O 48%, Nb 33%, Bi 19%"}, {"frequency_cm-1": 203, "symmetry": "Ag", "relative_intensity": null, "raman_active": true, "kinetic_energy": "O 71%, Nb 25%"}, {"frequency_cm-1": 205, "symmetry": "Au", "relative_intensity": 21, "raman_active": false, "kinetic_energy": "O 85%"}, {"frequency_cm-1": 214, "symmetry": "Ag", "relative_intensity": null, "raman_active": true, "kinetic_energy": "O 93%"}, {"frequency_cm-1": 214, "symmetry": "Ag", "relative_intensity": null, "raman_active": true, "kinetic_energy": "O 67%, Nb 27%"}, {"frequency_cm-1": 218, "symmetry": "Au", "relative_intensity": 54, "raman_active": false, "kinetic_energy": "O 61%, Nb 34%"}, {"frequency_cm-1": 227, "symmetry": "Au", "relative_intensity": 12, "raman_active": false, "kinetic_energy": "O 90%"}, {"frequency_cm-1": 228, "symmetry": "Ag", "relative_intensity": null, "raman_active": true, "kinetic_energy": "O 82%, Nb 16%"}, {"frequency_cm-1": 235, "symmetry": "Au", "relative_intensity": 3, "raman_active": false, "kinetic_energy": "O 73%, Nb 24%"}, {"frequency_cm-1": 240, "symmetry": "Au", "relative_intensity": 21, "raman_active": false, "kinetic_energy": "O 84%"}, {"frequency_cm-1": 248, "symmetry": "Ag", "relative_intensity": null, "raman_active": true, "kinetic_energy": "O 77%, Nb 17%"}, {"frequency_cm-1": 258, "symmetry": "Au", "relative_intensity": 19, "raman_active": false, "kinetic_energy": "O 68%, Nb 27%"}, {"frequency_cm-1": 264, "symmetry": "Ag", "relative_intensity": null, "raman_active": true, "kinetic_energy": "O 85%"}, {"frequency_cm-1": 265, "symmetry": "Au", "relative_intensity": 27, "raman_active": false, "kinetic_energy": "O 73%, Nb 21%"}, {"frequency_cm-1": 268, "symmetry": "Au", "relative_intensity": 7, "raman_active": false, "kinetic_energy": "O 87%"}, {"frequency_cm-1": 270, "symmetry": "Ag", "relative_intensity": null, "raman_active": true, "kinetic_energy": "O 86%"}, {"frequency_cm-1": 272, "symmetry": "Ag", "relative_intensity": null, "raman_active": true, "kinetic_energy": "O 82%"}, {"frequency_cm-1": 275, "symmetry": "Au", "relative_intensity": 10, "raman_active": false, "kinetic_energy": "O 87%"}, {"frequency_cm-1": 295, "symmetry": "Au", "relative_intensity": 26, "raman_active": false, "kinetic_energy": "O 89%"}, {"frequency_cm-1": 297, "symmetry": "Au", "relative_intensity": 14, "raman_active": false, "kinetic_energy": "O 84%"}, {"frequency_cm-1": 298, "symmetry": "Ag", "relative_intensity": null, "raman_active": true, "kinetic_energy": "O 71%, Nb 24%"}, {"frequency_cm-1": 303, "symmetry": "Ag", "relative_intensity": null, "raman_active": true, "kinetic_energy": "O 87%"}, {"frequency_cm-1": 309, "symmetry": "Au", "relative_intensity": 3, "raman_active": false, "kinetic_energy": "O 76%, Nb 22%"}, {"frequency_cm-1": 321, "symmetry": "Ag", "relative_intensity": null, "raman_active": true, "kinetic_energy": "O 62%, Nb 36%"}, {"frequency_cm-1": 335, "symmetry": "Ag", "relative_intensity": null, "raman_active": true, "kinetic_energy": "O 94%"}, {"frequency_cm-1": 338, "symmetry": "Au", "relative_intensity": 22, "raman_active": false, "kinetic_energy": "O 59%, Nb 39%"}, {"frequency_cm-1": 347, "symmetry": "Au", "relative_intensity": 7, "raman_active": false, "kinetic_energy": "O 77%, Nb 20%"}, {"frequency_cm-1": 348, "symmetry": "Ag", "relative_intensity": null, "raman_active": true, "kinetic_energy": "O 80%, Nb 18%"}, {"frequency_cm-1": 358, "symmetry": "Ag", "relative_intensity": null, "raman_active": true, "kinetic_energy": "O 77%, Nb 22%"}, {"frequency_cm-1": 368, "symmetry": "Au", "relative_intensity": 23, "raman_active": false, "kinetic_energy": "O 63%, Nb 36%"}, {"frequency_cm-1": 370, "symmetry": "Ag", "relative_intensity": null, "raman_active": true, "kinetic_energy": "O 95%"}, {"frequency_cm-1": 371, "symmetry": "Au", "relative_intensity": 14, "raman_active": false, "kinetic_energy": "O 92%"}, {"frequency_cm-1": 377, "symmetry": "Au", "relative_intensity": 15, "raman_active": false, "kinetic_energy": "O 88%"}, {"frequency_cm-1": 380, "symmetry": "Ag", "relative_intensity": null, "raman_active": true, "kinetic_energy": "O 98%"}, {"frequency_cm-1": 384, "symmetry": "Ag", "relative_intensity": null, "raman_active": true, "kinetic_energy": "O 98%"}, {"frequency_cm-1": 390, "symmetry": "Au", "relative_intensity": 5, "raman_active": false, "kinetic_energy": "O 96%"}, {"frequency_cm-1": 396, "symmetry": "Ag", "relative_intensity": null, "raman_active": true, "kinetic_energy": "O 78%, Nb 21%"}, {"frequency_cm-1": 410, "symmetry": "Au", "relative_intensity": 13, "raman_active": false, "kinetic_energy": "O 96%", "motion": "stretches Nb–O"}, {"frequency_cm-1": 423, "symmetry": "Ag", "relative_intensity": null, "raman_active": true, "kinetic_energy": "O 96%", "motion": "stretches Nb–O"}, {"frequency_cm-1": 426, "symmetry": "Ag", "relative_intensity": null, "raman_active": true, "kinetic_energy": "O 84%"}, {"frequency_cm-1": 432, "symmetry": "Au", "relative_intensity": 35, "raman_active": false, "kinetic_energy": "O 96%", "motion": "stretches Nb–O"}, {"frequency_cm-1": 447, "symmetry": "Ag", "relative_intensity": null, "raman_active": true, "kinetic_energy": "O 94%"}, {"frequency_cm-1": 450, "symmetry": "Au", "relative_intensity": 9, "raman_active": false, "kinetic_energy": "O 97%"}, {"frequency_cm-1": 470, "symmetry": "Ag", "relative_intensity": null, "raman_active": true, "kinetic_energy": "O 98%", "motion": "stretches Nb–O"}, {"frequency_cm-1": 474, "symmetry": "Au", "relative_intensity": 41, "raman_active": false, "kinetic_energy": "O 98%", "motion": "stretches Nb–O"}, {"frequency_cm-1": 487, "symmetry": "Ag", "relative_intensity": null, "raman_active": true, "kinetic_energy": "O 97%"}, {"frequency_cm-1": 508, "symmetry": "Au", "relative_intensity": 47, "raman_active": false, "kinetic_energy": "O 93%"}, {"frequency_cm-1": 521, "symmetry": "Ag", "relative_intensity": null, "raman_active": true, "kinetic_energy": "O 96%", "motion": "stretches Nb–O"}, {"frequency_cm-1": 523, "symmetry": "Au", "relative_intensity": 23, "raman_active": false, "kinetic_energy": "O 94%"}, {"frequency_cm-1": 533, "symmetry": "Ag", "relative_intensity": null, "raman_active": true, "kinetic_energy": "O 99%", "motion": "stretches Nb–O"}, {"frequency_cm-1": 534, "symmetry": "Au", "relative_intensity": 26, "raman_active": false, "kinetic_energy": "O 98%", "motion": "stretches Nb–O"}, {"frequency_cm-1": 541, "symmetry": "Au", "relative_intensity": 15, "raman_active": false, "kinetic_energy": "O 98%", "motion": "stretches Nb–O"}, {"frequency_cm-1": 579, "symmetry": "Au", "relative_intensity": 11, "raman_active": false, "kinetic_energy": "O 96%"}, {"frequency_cm-1": 582, "symmetry": "Ag", "relative_intensity": null, "raman_active": true, "kinetic_energy": "O 91%", "motion": "stretches Nb–O"}, {"frequency_cm-1": 589, "symmetry": "Ag", "relative_intensity": null, "raman_active": true, "kinetic_energy": "O 94%", "motion": "stretches Nb–O"}, {"frequency_cm-1": 606, "symmetry": "Au", "relative_intensity": 4, "raman_active": false, "kinetic_energy": "O 90%", "motion": "stretches Nb–O"}, {"frequency_cm-1": 613, "symmetry": "Ag", "relative_intensity": null, "raman_active": true, "kinetic_energy": "O 92%", "motion": "stretches Nb–O"}, {"frequency_cm-1": 650, "symmetry": "Ag", "relative_intensity": null, "raman_active": true, "kinetic_energy": "O 92%"}, {"frequency_cm-1": 652, "symmetry": "Au", "relative_intensity": 54, "raman_active": false, "kinetic_energy": "O 93%", "motion": "stretches Nb–O"}, {"frequency_cm-1": 727, "symmetry": "Ag", "relative_intensity": null, "raman_active": true, "kinetic_energy": "O 95%", "motion": "stretches Nb–O"}, {"frequency_cm-1": 809, "symmetry": "Au", "relative_intensity": 29, "raman_active": false, "kinetic_energy": "O 98%", "motion": "stretches Nb–O"}, {"frequency_cm-1": 838, "symmetry": "Au", "relative_intensity": 0, "raman_active": false, "kinetic_energy": "O 98%", "motion": "stretches Nb–O"}, {"frequency_cm-1": 871, "symmetry": "Ag", "relative_intensity": null, "raman_active": true, "kinetic_energy": "O 99%", "motion": "stretches Nb–O"}]}, "ground_state": {"method": "r²SCAN", "program": "dft", "energy_above_hull_meV_per_atom": 0, "magnetic_order": "none"}, "notes_on_the_results": {"notes": ["The Born charges, as means over directions and each element's atoms, are 4.48 for Bi, 7.92 for Nb and −3.07 for O. A line's dipole needn't follow from the mean Born charges, since their principal values run from 3.01 to 5.72 for Bi and from −7.63 to −1.18 for O.", "The remaining notes are on the crystal's structure and ground state.", "Without spin–orbit coupling, a wide gap in r²SCAN of an oxide of Bi is typically within about 10% of the measured edge of absorption."]}, "run_times": {"this_property": ["r²SCAN DFPT Γ-point phonons, permittivity and Born charges with their ground state (34 atoms, 32 k-points, further k-points of its own for the field's response): 2.3 min on 16 vCPUs (AMD EPYC)."]}}